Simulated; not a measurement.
{"formula": "CuMn4InSe8", "space_group": "F-43m", "property": "plasma frequency and Fermi velocity", "method": {"name": "r²SCAN", "program": "The DFT code and BoltzTraP2 26.3.1", "known_error": "In our tests on 28 metals, its plasma frequencies missed the measured ones by 13% in the median and were mostly too high, most of all in the magnets Fe and FeSn, at 1.7 and 2.6 times the measured."}, "notes": ["BoltzTraP2 interpolated the bands from 35 irreducible k-points. The sums over the Fermi surface are at 300 K, without spin–orbit coupling. The plasma frequency is Drude's, unscreened. All electrons are taken to have one mean free path λ, which isn't calculated. Correlations that make electrons heavier are left out.", "These are the figures of the magnetic order that is given, and can change much with that order.", "The remaining notes are on the crystal's structure and ground state.", "Without a U, r²SCAN can turn an insulating sulfide or selenide with moments into a metal, as r²SCAN did GaV₄S₈ in our tests, though most such metals had no gap in HSE06 either.", "r²SCAN can give a metal moments that are too large, or that the real one lacks, and can choose the wrong order."], "caution": "The crystal's structure or ground state is in some doubt; see the notes after the results.", "structure": {"cell": {"a": 10.756}, "sites": [["Cu", "4a", 0, 0, 0], ["In", "4c", 0.25, 0.25, 0.25], ["Mn", "16e", 0.6301, 0.6301, 0.6301], ["Se", "16e", 0.3881, 0.3881, 0.3881], ["Se", "16e", 0.8698, 0.8698, 0.8698]], "relaxed_in": "r²SCAN", "starting_structure": "a guess, made by putting other elements into a known structure and scaling its cell"}, "values": {"plasma_frequency_eV": 2.33, "rms_fermi_velocity_1e5_m_per_s": 3.46, "resistivity_times_mean_free_path_1e-16_ohm_m2": 33.2, "spin_polarisation_of_current_percent": 99}, "ground_state": {"method": "r²SCAN", "program": "dft", "energy_above_hull_meV_per_atom": 21, "magnetic_order": "ferromagnetic"}, "notes_on_the_results": {"notes": ["The mean plasma frequency is 2.32 eV for the majority spin and 0.16 eV for the minority spin, which add in squares. In these sums the two spins have 0.38 and 0.00 states per eV and atom. With one relaxation time, the current's spin polarisation is 99%, in favour of the majority spin.", "The remaining notes are on the crystal's structure and ground state.", "The Mn ions lie on a symmetry axis and, by a rough count from the net moment, may have their d level partly filled, and no run started from a Jahn–Teller distortion that alternates from ion to ion. So r²SCAN could have missed a gap that needs such a distortion, or an order of the orbitals or charges."]}, "run_times": {"this_property": ["r²SCAN single point with band energies, 3 runs (14 atoms, 7×7×7 k-mesh, spin-polarised): from 36 s (bands at 16 k-points) to 69 s (bands at 320 k-points) on 16 vCPUs, summing to 2.4 min.", "BoltzTraP2, band interpolation and Boltzmann transport, 2 runs (14 atoms, 11 bands): 4 s (35 irreducible k-points) and 5 s (16 irreducible k-points) on 4 vCPUs (AMD EPYC).", "Together these used 39 vCPU-minutes."]}}